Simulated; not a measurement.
{"material": "amorphous Si₆₉Ta₃₁ oxynitride with 6% N", "family": "silicate, aluminate and oxynitride glasses", "design": {"Al": 0, "Mg": 0, "Sr": 0, "La": 0, "Y": 0, "Sc": 0, "Ta": 31, "Ti": 0, "nitrogen": 6}, "nominal_atomic_percent": {"Si": 22.31, "Ta": 10.03, "O": 63.6, "N": 4.06}, "method": "One small cell of this glass, which a learned potential quenched from the melt. r²SCAN in the DFT code relaxed the atoms without spin, in a cell whose volume the potential had set, and HSE06 was run on the result. A gap lies between a cell's highest filled and lowest empty levels at Γ, so tail and defect states count. The formation energy is from the elements' crystals and O₂ and N₂ molecules, with no correction. The quench is many orders of magnitude faster than any real melt's, and the glass has no hydrogen or pores, so a deposited film may be denser or lighter. This composition may crystallise, unmix or lose nitrogen when it is really melted.", "check_against_measurements": "None of these values has been checked against measurements.", "atoms_in_the_cell": {"N": 3, "O": 49, "Si": 18, "Ta": 7}, "shows_crystalline_order": false, "formation_energy_ev_per_atom": -2.77, "r2scan_gap_ev": 3.903, "hse06_gap_ev": 4.902, "relaxation": {"converged": true, "steps": 13, "energy_change_ev": -0.27, "largest_force_left_ev_per_angstrom": 0.053}, "structure_from_the_learned_potential": {"cubic_cell_side_angstrom": 10.62, "positions_angstrom": {"N": [[4.493, 7.813, 7.516], [8.772, 9.399, 9.528], [4.669, 6.789, 1.504]], "O": [[8.067, 10.179, 4.043], [1.782, 9.837, 5.949], [9.71, 0.979, 2.723], [8.275, 0.954, 7.358], [1.761, 3.716, 6.992], [8.09, 7.557, 3.922], [10.444, 3.249, 3.287], [6.783, 6.044, 8.583], [8.119, 3.641, 6.989], [2.242, 5.214, 4.728], [3.848, 9.168, 10.404], [2.097, 5.175, 2.079], [8.466, 6.212, 6.19], [4.818, 1.528, 4.0], [3.582, 5.446, 7.007], [10.438, 2.94, 8.704], [6.369, 5.047, 0.372], [8.213, 4.912, 3.934], [2.236, 2.88, 9.528], [10.143, 8.957, 6.901], [7.186, 8.68, 7.112], [9.977, 5.368, 8.071], [10.175, 4.362, 5.596], [8.554, 8.919, 1.698], [0.509, 4.767, 10.483], [8.535, 4.417, 9.947], [10.609, 5.843, 3.48], [1.249, 10.285, 3.014], [4.808, 1.364, 0.967], [6.148, 2.051, 6.254], [1.834, 2.369, 1.669], [1.879, 7.57, 3.45], [8.254, 6.939, 10.596], [5.123, 4.076, 2.374], [2.609, 6.735, 9.192], [8.456, 1.974, 4.937], [1.488, 9.278, 8.581], [1.412, 1.24, 7.502], [3.534, 9.33, 2.427], [3.733, 0.954, 6.293], [3.981, 3.427, 5.524], [6.452, 8.85, 0.135], [6.161, 6.35, 5.335], [6.159, 8.993, 2.854], [1.777, 7.38, 6.817], [3.824, 4.524, 0.203], [1.379, 8.494, 1.059], [1.576, 1.626, 4.847], [7.274, 1.763, 2.589]], "Si": [[9.839, 4.535, 4.013], [7.736, 8.894, 3.102], [10.023, 4.369, 9.364], [8.054, 8.562, 0.17], [4.972, 5.202, 1.159], [7.684, 6.245, 4.733], [1.61, 5.969, 3.422], [9.192, 4.857, 6.752], [4.703, 2.002, 5.555], [1.351, 2.698, 8.189], [3.124, 6.862, 7.605], [1.128, 8.841, 7.022], [8.365, 1.083, 3.581], [2.828, 4.433, 6.012], [7.479, 5.649, 10.028], [7.76, 2.168, 6.396], [2.131, 0.77, 6.127], [1.988, 8.922, 2.564]], "Ta": [[2.268, 8.391, 10.025], [6.137, 7.11, 7.14], [4.978, 8.578, 1.382], [5.453, 2.199, 2.361], [8.629, 9.73, 7.76], [0.844, 1.562, 3.088], [2.087, 3.932, 0.565]]}}, "structure_relaxed_by_dft": {"cubic_cell_side_angstrom": 10.62, "positions_angstrom": {"N": [[4.56, 7.77, 7.441], [8.803, 9.428, 9.526], [4.398, 6.85, 1.238]], "O": [[7.826, 10.201, 3.955], [1.879, 9.804, 6.001], [9.682, 0.888, 2.813], [8.301, 1.01, 7.422], [1.799, 3.593, 6.977], [8.285, 7.601, 3.954], [10.472, 3.215, 3.325], [6.849, 6.063, 8.5], [8.115, 3.669, 6.971], [2.24, 5.181, 4.751], [3.855, 9.33, 10.357], [2.066, 5.065, 2.105], [8.497, 6.236, 6.197], [4.842, 1.574, 4.036], [3.543, 5.409, 7.071], [10.373, 2.94, 8.65], [6.26, 5.139, 0.261], [8.262, 4.928, 3.941], [2.117, 2.769, 9.561], [10.182, 9.013, 6.895], [7.232, 8.768, 7.095], [9.961, 5.376, 8.102], [10.196, 4.353, 5.621], [8.548, 8.936, 1.67], [0.479, 4.673, 10.5], [8.492, 4.416, 9.965], [0.02, 5.829, 3.499], [1.275, 10.233, 3.026], [4.77, 1.574, 1.13], [6.142, 2.052, 6.32], [1.808, 2.26, 1.707], [1.962, 7.515, 3.442], [8.243, 6.954, 10.565], [5.091, 4.269, 2.339], [2.704, 6.778, 9.202], [8.402, 1.929, 4.962], [1.483, 9.247, 8.638], [1.301, 1.17, 7.5], [3.579, 9.362, 2.437], [3.702, 1.034, 6.361], [4.049, 3.485, 5.523], [6.446, 8.851, 0.109], [6.233, 6.444, 5.25], [6.174, 8.591, 2.801], [1.8, 7.374, 6.849], [3.737, 4.452, 0.133], [1.438, 8.46, 1.081], [1.571, 1.581, 4.859], [7.31, 1.871, 2.552]], "Si": [[9.874, 4.515, 4.034], [7.733, 8.836, 3.07], [9.981, 4.348, 9.37], [8.041, 8.576, 0.147], [4.849, 5.256, 1.031], [7.769, 6.289, 4.715], [1.638, 5.922, 3.426], [9.2, 4.877, 6.763], [4.711, 2.027, 5.59], [1.289, 2.634, 8.186], [3.17, 6.865, 7.611], [1.157, 8.837, 7.072], [8.28, 1.086, 3.577], [2.837, 4.409, 6.034], [7.452, 5.676, 9.975], [7.751, 2.175, 6.439], [2.124, 0.761, 6.16], [2.055, 8.886, 2.572]], "Ta": [[2.353, 8.408, 10.068], [6.229, 7.167, 7.073], [4.96, 8.58, 1.326], [5.49, 2.403, 2.461], [8.665, 9.778, 7.766], [0.809, 1.485, 3.123], [2.046, 3.819, 0.59]]}}, "run_times": ["a learned potential's quench at 7 K/ps in LAMMPS, 4 melts to a run, 4 runs (399 atoms): 3,501 to 4,663 s each on 4 vCPUs (AMD EPYC).", "a learned potential's quench of 6 small cells in LAMMPS (80 atoms): 245 s on 4 vCPUs (AMD EPYC).", "r²SCAN relaxation, 6 runs (77 to 81 atoms): 41 to 98 s each on 16 vCPUs (AMD EPYC, Intel Xeon).", "r²SCAN single point, 6 runs (77 to 81 atoms): 6 to 21 s each on 16 vCPUs (AMD EPYC, Intel Xeon).", "HSE06 single point, 6 runs (77 to 81 atoms): 13 to 24 s each on 16 vCPUs (AMD EPYC)."]}